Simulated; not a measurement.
{"reaction": "Pt(PF3)3 + HCl → PtHCl(PF3)3", "what": "Oxidative addition in the gas: the metal inserts into the Cl–H bond of HCl.", "about": "One reaction of two uncharged molecules in the gas. The first is a precursor for atomic layer or chemical vapour deposition, a fragment of one or the product of its earlier exchanges, and the other a co-reactant, etchant, by-product or radical that it may meet. Such reactions run where doses overlap, and are only analogues of those on a surface. The reaction was listed by rule, so the same pair may react faster in another way, and its molecules may never have been made. Each is taken as a monomer, though some, such as BH3 and many of Al's, dimerise. Formulas show which atoms are joined, and no multiple bonds.", "method": {"program": "PySCF 2.15.1, in Gaussian basis sets with density fitting. Elements beyond Kr have scalar-relativistic core potentials, and lighter ones no relativity.", "search": "The learned potential OrbMol-v2 searched each molecule's shapes, conformers and spins. It sought the path from random guesses with the bonds half made, and by drawing the free molecules together, and followed each saddle down on both sides. Isomers of one complex are taken to interconvert freely.", "structures": "The lowest few forms of each molecule and the lowest path's saddles were relaxed in ωB97X-D3(BJ), in def2-TZVP with def2-SVP on C and H. So were that path's intermediates, and the reactants' complex and the deepest one where the potential binds them by over 34 kJ/mol, in one whole spin. That functional also gave the harmonic vibrations (by finite differences), the dipoles, the Mayer bond orders and the Hirshfeld charges, whose free atoms are spherical, spin-restricted Hartree–Fock ones.", "energies": "Single points on those structures in def2-TZVPD, with no counterpoise correction. ωB97M-V is the main method, and each molecule has the spin that is lowest in it. Open shells are unrestricted, and so is a singlet saddle, pair's complex or molecule with a partly filled d shell, where ωB97X-D3(BJ) finds that lower. Those states were tested for stability only in that functional, from which the others start. The d⁰ molecules of Cr, Ru and Os were tested too, unless a doubt says otherwise, but are taken as open shells only where all four functionals prefer that by 8 kJ/mol or more, since exact exchange favours it. Other singlet molecules are restricted and untested. r²SCAN has no exact exchange, and usually puts barriers too low. Spin–orbit coupling is left out, but for the levels of free O, OH and halogen atoms, which are from separate first-order PBE0 runs in our DFT code.", "thermal_terms": "Ideal gases at 1 bar, of rigid rotors with unscaled harmonic vibrations, each in one conformer. The entropy of modes under about 100 cm⁻¹ is damped by Grimme's formula. All the methods share these terms.", "rates": "Transition-state theory from the free reactants over each saddle, with Eckart's tunnelling. That is in series with their meeting, as hard spheres 5 Å across, and with the products' parting, by detailed balance with such a meeting (or for a single product, with its falling apart at kT/h). They're forward rates, in the limit of high pressure, with any complex in a steady state. An error of 10 kJ/mol changes one eightfold at 300 °C. The shared entropies' error can be tenfold too, and isn't in the spread."}, "known_errors": ["Against measurements on small molecules, ωB97M-V missed three of our five marks. Its reaction enthalpies are off by 7 kJ/mol on average (8%) in 27 cases with no transition metal, which passed, and by 20 (24%) in 14 with one, which missed. Its 16 rates of abstraction are off threefold on average, which passed. Its 12 other rates are off twentyfold, and their changes between like cases by 106%, which missed. The worst are its only two of transition metals: Ti(NMe2)4 with NH3 is ten million times too slow, for no known reason, and Fe(CO)4 with H2, which changes spin, 20,000 times too fast. Its 20 activation energies are off by 7 kJ/mol (42%), which missed. In that order CCSD(T), which lacks that Ti case, is off by 6%, 16%, elevenfold, eightfold and 21%. Four more cases have no calculated rate. Nearly all the rates are of silanes and germanes, and none is of Mo, W, Ru, Rh or Ir, nor of an exchange between centres, a silylation, an addition to an oxo or a transfer of O.", "In 47 random cases with a rate, most of them small, a separate search from other random starts gave one over ten times higher in 1 (2%), by 300,000 times, and over ten times lower in 2.", "DFT refines only the potential's lowest saddle for a stage, unless that fails. "], "molecules": {"Pt(PF3)3": {"spin": "singlet", "charges_e": ["Pt -0.03"], "dipole_D": 0.01, "symmetry_number": 6}, "HCl": {"spin": "singlet", "reacting_bonds": ["Cl–H 1.28 Å, order 0.99"], "charges_e": ["Cl -0.13"], "dipole_D": 1.26, "symmetry_number": 1}, "PtHCl(PF3)3": {"spin": "singlet", "reacting_bonds": ["Pt–Cl 2.40 Å, order 0.59", "Pt–H 1.56 Å, order 0.80"], "charges_e": ["Pt +0.12"], "dipole_D": 3.31, "symmetry_number": 3}}, "the_parted_bond_in_the_product": "Cl–H 3.97 Å, order 0.12", "reaction_enthalpy_at_298_K_kJ_mol": {"ωB97M-V": -22.3, "PW6B95-D3(BJ)": -9.7, "PBE0-D3(BJ)": -22.8, "r²SCAN-D4": -33.0, "range": "23.3 kJ/mol, 106% of their mean size", "signs": "agree"}, "of_which_zero_point_kJ_mol": 9.6, "reaction_entropy_at_298_K_J_mol_K": -151.2, "ωB97M-V_reaction_free_energy_at_1_bar_kJ_mol": {"100 °C": 34.6, "200 °C": 50.5, "300 °C": 66.4, "400 °C": 82.3}, "paths": [{"whole_spin": "singlet", "tries": 128, "path": "The lowest found. A lower one may exist.", "stages": [{"saddle_between": "the reactants' complex and the product, by descents on the potential, whose saddle is like this one", "imaginary_mode_cm-1": "821i", "enthalpy_over_the_free_reactants_at_298_K_kJ_mol": {"ωB97M-V": 52.5, "PW6B95-D3(BJ)": 56.2, "PBE0-D3(BJ)": 42.1, "r²SCAN-D4": 29.9, "range": "26.3 kJ/mol, 58% of their mean size", "signs": "agree"}, "of_which_zero_point_kJ_mol": 1.6, "entropy_at_298_K_J_mol_K": -144.7, "parting": ["Cl–H 1.73 Å, order 0.37"], "forming": ["Pt–Cl 2.52 Å, order 0.46", "Pt–H 1.65 Å, order 0.49"], "charge_on_the_first_reactants_atoms_e": 0.23, "structure_Å": "Pt 0.00 0.00 0.00; F -0.60 2.16 -2.44; P -0.55 0.64 -2.10; F 0.37 0.16 -3.26; F -1.93 0.22 -2.68; F -1.34 -2.88 0.87; P -1.63 -1.37 0.62; F -2.37 -1.06 1.96; F -2.88 -1.51 -0.30; F 0.30 3.24 0.32; P 0.56 1.88 1.04; F 2.03 2.12 1.48; F -0.14 2.20 2.39; Cl 2.10 -1.40 -0.10; H 0.97 -0.79 1.07"}]}], "rates": {"°C": [100, 200, 300, 400], "log10_rate_constant_cm3_per_molecule_and_s": {"ωB97M-V": [-21.2, -19.6, -18.5, -17.7], "PW6B95-D3(BJ)": [-21.7, -20.0, -18.8, -18.0], "PBE0-D3(BJ)": [-19.7, -18.4, -17.5, -16.9], "r²SCAN-D4": [-18.0, -17.1, -16.4, -16.0], "range": [3.7, 2.9, 2.4, 2.0]}, "ωB97M-V_log10_chance_per_collision": [-11.8, -10.2, -9.2, -8.4], "ωB97M-V_limited_at_300_°C_by": "a saddle", "ωB97M-V_tunnelling_factor_at_the_highest_saddle": [1.6, 1.3, 1.2, 1.2]}, "doubts": ["A single product has to lose its energy in collisions, so at a reactor's low pressure the rate can be far lower, or the product may fall apart in another way.", "Some of these results are doubtful; see the notes after them."], "notes_on_the_results": {"doubts": ["The product's values are for its lowest isomer, whose new ligands are 180° apart. The path may end in a higher isomer that has them side by side, and no way between the two was sought."]}, "run_times": ["search over shapes, conformers and spins, with the learned potential OrbMol-v2, 3 runs (2 to 15 atoms): 10 to 41 s each on 4 vCPUs (AMD EPYC, Intel Xeon).", "ωB97X-D3(BJ) relaxations and vibrations, and single points in four functionals, in PySCF, 2 runs (13 to 15 atoms): 1,289 to 3,007 s each on 32 vCPUs (AMD EPYC).", "ωB97X-D3(BJ) relaxations and vibrations, and single points in four functionals, in PySCF (2 atoms): 8 s on 4 vCPUs (AMD EPYC).", "search for a reaction's path, with the learned potential OrbMol-v2, 2 runs (15 atoms): 300 to 312 s each on 16 vCPUs (AMD EPYC).", "ωB97X-D3(BJ) saddle search and vibrations, and single points in four functionals, in PySCF (15 atoms): 1,908 s on 32 vCPUs (AMD EPYC)."]}